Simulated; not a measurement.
{"series": "Thermal ALD from Ni(iPr-amd)2 and SiH3Cl", "what_changes": "the film or its face", "about": "These values are gathered from the members' own records, and the series may have further members that aren't given here. A pair of members is compared in the methods that have both. The methods disagree on it if two put it in opposite orders, each by more than any stated margin, and it's otherwise too close to tell if one is within that margin. Signs are counted likewise. A percentage is null where the mean size is within the margin. Agreement between methods doesn't show that they're right.", "quantities": [{"quantity": "the lowest temperature at which the precursor by itself goes on depositing its metal, or a carbide, nitride, oxide or phosphide of it, in K", "methods_and_checks": ["Our own mean-field simulations of thermal ALD on one face of the film, every 25 °C from 50 to 650 °C, with rate constants from plane-wave DFT: rev-vdW-DF2's structures and vibrations, and each functional's single points. Doses are 10 Pa of the precursor for 2 s and 100 Pa of each co-reactant for 10 s. optB88-vdW is close kin to rev-vdW-DF2, and RPBE has no dispersion, which can give a molecule a false barrier to landing. The model has only the film's own surface and buries free carbon only where a quantity says so, so it can miss the decomposition that ends a real window. It assumes that by-products never return, so that an uphill cycle can run, that a dose of Si or B limits itself, and that just one layer of a compound film can react in a cycle, and mixes freely. It also assumes that H and a co-reactant's own species don't crowd the precursor's, though in DFT's layers they do. Many windows rest on that, so a note gives rev-vdW-DF2's value with shared crowding where it differs. Each cycle has its own list of steps, whose choice can change a carbon-bearing precursor's growth hundreds of times, and decide whether there is any. A full layer can jam, since a step's products need their whole size in it, which can give a false lack of growth. Growth can be very sensitive to those sizes: making one residue 7% smaller cut one cycle's a hundredfold, and giving fragments that differ only in H their own sizes, in place of one, moved some onsets by over 200 K, in several functionals alike. Growth counts as the film's where it's near its composition, the precursor doesn't go on depositing with its residues, and no one foreign solid stays favoured, with over one atom a nm² of its foreign elements on the face, through all the doses (in unlimited growth, the precursor's) of the last cycle, or of most of the last ones where they swing. One usually is after some dose, so a real film may be impure. Growth doesn't count as self-limited where a longer dose of the precursor, or of a co-reactant with Al or Zn, was found to raise the deposit steeply, to several layers. All four functionals put every checked deposition from a halide, a carbonyl or RuO4 too far uphill, by about half of its enthalpy's mean size, so a lack of growth, or etching, may be false even where they agree. This model missed our pass mark against published processes (70% of each outcome right, and temperatures within 50 K, better than guessing their median and 75% in order). So did an earlier version, whose cases guided its changes. It ran at its own doses, on flat faces, and is fitted to no case, but wasn't built blind to any. Growth counted, self-limited or not, at any temperature that the paper tried, unless one foreign solid stayed favoured. The figures are rev-vdW-DF2's. Its new cases are too few for a pass. Of 6 processes that grew the metal, it grew it in 3, but all of those are just old cases with one more dose. In 6 that grew an oxide or a nitride, it grew no metal, but nothing else either. For 7 precursors, its temperatures of decomposition were a mean 219 K from the published ones (42% of the absolute temperature; +162 K with its sign), or 120 K (23%; +40 K) if their carbon can become graphite, against 85 K for guessing their median. Many of the published ones are only upper bounds, and one is disputed. On the old cases, which are no test of the changes, it grew the metal in 19 of the 24 that did (RPBE in 4, and rev-vdW-DF2 in 2 if every adsorbate crowds every other), and wrongly in 3 of the 11 that didn't. It was off by 78 K (16%; +58 K) in 18 lowest reported temperatures of growth, against 47 K for guessing, and by 267 K (50%; +255 K) in 8 of decomposition, or 126 K (24%; +37 K) with graphite, against 86 K. Temperatures outside 50 to 650 °C count as those ends, and without graphite 9 of the 15 precursors didn't decompose below 650 °C. Most of the processes that grew the metal burn the ligands of Ru, Rh or Ir, and none confirms the model's growth from a chloride, or of a silicide or an aluminide. The model also missed our pass mark on published processes for Co, Cu, Ni, Pt, W and four nitrides, with no silicide or aluminide among them. They were listed beforehand, but the model was then changed after runs on closely related cycles, and a few weren't calculated. In rev-vdW-DF2 it grew the metal in 13 of 15 that did (7 if every adsorbate crowds every other, and 4 in RPBE), though two of those were only a Cu precursor's own decomposition. The count stayed at 13 until more of nitrogen's steps were added, which made it 14, but that came after these results had been seen, so the gain is no test. It grew the metal in just 2 of 12 more that had been set aside as poorer tests. It grew a conducting nitride in 2 of 10 that did, and only from 450 °C. Of 28 that gave an oxide, another nitride or nothing, it wrongly grew the conductor in 11 (4 with that crowding), and nothing in 14. With O₂ or O₃ as the only co-reactant, all 12 processes of Co, Cu, Ni and W really gave oxides, but it gave the metal in 7. It was off by a mean 122 K (23% of the absolute temperature; +89 K with its sign) in 11 lowest reported temperatures of growth, most of all on the nitrides, against 79 K for guessing their median. In 11 temperatures of decomposition, many only bounds and none on Cu or Ni, it was off by 264 K (51%; +264 K), or 135 K (26%; +84 K) with graphite, against 66 K. Those figures count as 650 °C the 2 that didn't grow below that, and the 7 that didn't decompose (1 with graphite)."], "members": [{"member": "NiSi(010)", "note": "No temperature can be given in optB88-vdW and RPBE. Any metal from the precursor by itself grows at this compound face's rates, though it would soon cover the face, so such growth may be false. As the precursor lands, a ligand already lets go of much of its hold on the metal, so its binding includes that, and its first barriers aren't those of the whole molecule. Whether a search finds such a form is partly chance, and can make similar precursors' binding differ by over 2 eV. The precursor's carbon has no sink in the model's main runs, so any that stays shuts the face, and limits the growth by assumption. A lack of deposition by the precursor alone, or a window's upper end, is therefore no sign that it's stable. In the other limit, if its carbon can also become graphite with no barrier, which may be too easy, the precursor alone still stops up to 650 °C in rev-vdW-DF2. Other residues, or fragments that don't reach bare C, can still shut the face, so that is no sign of stability either. Near or below the simulated amounts of N*, DFT's layers rebuild the face or react, so their saturation is unsure, and a real face may go on reacting.", "rev-vdW-DF2": 873.0, "r²SCAN+rVV10": 923.0}, {"member": "NiSi(111)", "note": "No temperature can be given in rev-vdW-DF2, r²SCAN+rVV10 and RPBE. Any metal from the precursor by itself grows at this compound face's rates, though it would soon cover the face, so such growth may be false. At 550 to 600 °C in optB88-vdW the deposit rises in step with the precursor's dose, though the precursor alone deposits almost nothing. That run has only the shared steps, and may crowd the precursor's own O, N or Si differently, so either result may be false. As the precursor lands, a ligand already lets go of much of its hold on the metal, so its binding includes that, and its first barriers aren't those of the whole molecule. Whether a search finds such a form is partly chance, and can make similar precursors' binding differ by over 2 eV. The precursor's carbon has no sink in the model's main runs, so any that stays shuts the face, and limits the growth by assumption. A lack of deposition by the precursor alone, or a window's upper end, is therefore no sign that it's stable. Only bare C atoms and chains become graphite, so any other fragments can jam the face, and delay that by over 100 K.", "optB88-vdW": 748.0}, {"member": "NiSi₂(111)", "note": "No temperature can be given in RPBE. With shared crowding, 773 K. Any metal from the precursor by itself grows at this compound face's rates, though it would soon cover the face, so such growth may be false. As the precursor lands, a ligand already lets go of much of its hold on the metal, so its binding includes that, and its first barriers aren't those of the whole molecule. Whether a search finds such a form is partly chance, and can make similar precursors' binding differ by over 2 eV. The precursor's carbon has no sink in the model's main runs, so any that stays shuts the face, and limits the growth by assumption. A lack of deposition by the precursor alone, or a window's upper end, is therefore no sign that it's stable. Only bare C atoms and chains become graphite, so any other fragments can jam the face, and delay that by over 100 K.", "r²SCAN+rVV10": 673.0}, {"member": "δ-Ni₂Si(100)", "note": "No temperature can be given in RPBE. Perhaps lower in optB88-vdW. With shared crowding, 323 K. Any metal from the precursor by itself grows at this compound face's rates, though it would soon cover the face, so such growth may be false. The precursor's carbon has no sink in the model's main runs, so any that stays shuts the face, and limits the growth by assumption. A lack of deposition by the precursor alone, or a window's upper end, is therefore no sign that it's stable. In the other limit, if its carbon can also become graphite with no barrier, which may be too easy, the precursor alone first goes on depositing at 200 °C in rev-vdW-DF2. Only bare C atoms and chains become graphite, so any other fragments can jam the face, and delay that by over 100 K.", "rev-vdW-DF2": 473.0, "r²SCAN+rVV10": 548.0, "optB88-vdW": 323.0}]}, {"quantity": "the lowest temperature at which one dose of the precursor by itself leaves a C atom a nm² in broken ligands, in K", "methods_and_checks": ["Our own mean-field simulations of thermal ALD on one face of the film, every 25 °C from 50 to 650 °C, with rate constants from plane-wave DFT: rev-vdW-DF2's structures and vibrations, and each functional's single points. Doses are 10 Pa of the precursor for 2 s and 100 Pa of each co-reactant for 10 s. optB88-vdW is close kin to rev-vdW-DF2, and RPBE has no dispersion, which can give a molecule a false barrier to landing. The model has only the film's own surface and buries free carbon only where a quantity says so, so it can miss the decomposition that ends a real window. It assumes that by-products never return, so that an uphill cycle can run, that a dose of Si or B limits itself, and that just one layer of a compound film can react in a cycle, and mixes freely. It also assumes that H and a co-reactant's own species don't crowd the precursor's, though in DFT's layers they do. Many windows rest on that, so a note gives rev-vdW-DF2's value with shared crowding where it differs. Each cycle has its own list of steps, whose choice can change a carbon-bearing precursor's growth hundreds of times, and decide whether there is any. A full layer can jam, since a step's products need their whole size in it, which can give a false lack of growth. Growth can be very sensitive to those sizes: making one residue 7% smaller cut one cycle's a hundredfold, and giving fragments that differ only in H their own sizes, in place of one, moved some onsets by over 200 K, in several functionals alike. Growth counts as the film's where it's near its composition, the precursor doesn't go on depositing with its residues, and no one foreign solid stays favoured, with over one atom a nm² of its foreign elements on the face, through all the doses (in unlimited growth, the precursor's) of the last cycle, or of most of the last ones where they swing. One usually is after some dose, so a real film may be impure. Growth doesn't count as self-limited where a longer dose of the precursor, or of a co-reactant with Al or Zn, was found to raise the deposit steeply, to several layers. All four functionals put every checked deposition from a halide, a carbonyl or RuO4 too far uphill, by about half of its enthalpy's mean size, so a lack of growth, or etching, may be false even where they agree. This model missed our pass mark against published processes (70% of each outcome right, and temperatures within 50 K, better than guessing their median and 75% in order). So did an earlier version, whose cases guided its changes. It ran at its own doses, on flat faces, and is fitted to no case, but wasn't built blind to any. Growth counted, self-limited or not, at any temperature that the paper tried, unless one foreign solid stayed favoured. The figures are rev-vdW-DF2's. Its new cases are too few for a pass. Of 6 processes that grew the metal, it grew it in 3, but all of those are just old cases with one more dose. In 6 that grew an oxide or a nitride, it grew no metal, but nothing else either. For 7 precursors, its temperatures of decomposition were a mean 219 K from the published ones (42% of the absolute temperature; +162 K with its sign), or 120 K (23%; +40 K) if their carbon can become graphite, against 85 K for guessing their median. Many of the published ones are only upper bounds, and one is disputed. On the old cases, which are no test of the changes, it grew the metal in 19 of the 24 that did (RPBE in 4, and rev-vdW-DF2 in 2 if every adsorbate crowds every other), and wrongly in 3 of the 11 that didn't. It was off by 78 K (16%; +58 K) in 18 lowest reported temperatures of growth, against 47 K for guessing, and by 267 K (50%; +255 K) in 8 of decomposition, or 126 K (24%; +37 K) with graphite, against 86 K. Temperatures outside 50 to 650 °C count as those ends, and without graphite 9 of the 15 precursors didn't decompose below 650 °C. Most of the processes that grew the metal burn the ligands of Ru, Rh or Ir, and none confirms the model's growth from a chloride, or of a silicide or an aluminide. The model also missed our pass mark on published processes for Co, Cu, Ni, Pt, W and four nitrides, with no silicide or aluminide among them. They were listed beforehand, but the model was then changed after runs on closely related cycles, and a few weren't calculated. In rev-vdW-DF2 it grew the metal in 13 of 15 that did (7 if every adsorbate crowds every other, and 4 in RPBE), though two of those were only a Cu precursor's own decomposition. The count stayed at 13 until more of nitrogen's steps were added, which made it 14, but that came after these results had been seen, so the gain is no test. It grew the metal in just 2 of 12 more that had been set aside as poorer tests. It grew a conducting nitride in 2 of 10 that did, and only from 450 °C. Of 28 that gave an oxide, another nitride or nothing, it wrongly grew the conductor in 11 (4 with that crowding), and nothing in 14. With O₂ or O₃ as the only co-reactant, all 12 processes of Co, Cu, Ni and W really gave oxides, but it gave the metal in 7. It was off by a mean 122 K (23% of the absolute temperature; +89 K with its sign) in 11 lowest reported temperatures of growth, most of all on the nitrides, against 79 K for guessing their median. In 11 temperatures of decomposition, many only bounds and none on Cu or Ni, it was off by 264 K (51%; +264 K), or 135 K (26%; +84 K) with graphite, against 66 K. Those figures count as 650 °C the 2 that didn't grow below that, and the 7 that didn't decompose (1 with graphite)."], "members": [{"member": "NiSi(010)", "note": "Perhaps lower in rev-vdW-DF2, r²SCAN+rVV10, optB88-vdW and RPBE. Any metal from the precursor by itself grows at this compound face's rates, though it would soon cover the face, so such growth may be false. As the precursor lands, a ligand already lets go of much of its hold on the metal, so its binding includes that, and its first barriers aren't those of the whole molecule. Whether a search finds such a form is partly chance, and can make similar precursors' binding differ by over 2 eV. The precursor's carbon has no sink in the model's main runs, so any that stays shuts the face, and limits the growth by assumption. A lack of deposition by the precursor alone, or a window's upper end, is therefore no sign that it's stable. In the other limit, if its carbon can also become graphite with no barrier, which may be too easy, the precursor alone still stops up to 650 °C in rev-vdW-DF2. Other residues, or fragments that don't reach bare C, can still shut the face, so that is no sign of stability either. Near or below the simulated amounts of N*, DFT's layers rebuild the face or react, so their saturation is unsure, and a real face may go on reacting.", "rev-vdW-DF2": 323.0, "r²SCAN+rVV10": 323.0, "optB88-vdW": 323.0, "RPBE": 323.0}, {"member": "NiSi(111)", "note": "None up to 923 K in RPBE. Perhaps lower in rev-vdW-DF2, r²SCAN+rVV10 and optB88-vdW. Any metal from the precursor by itself grows at this compound face's rates, though it would soon cover the face, so such growth may be false. At 550 to 600 °C in optB88-vdW the deposit rises in step with the precursor's dose, though the precursor alone deposits almost nothing. That run has only the shared steps, and may crowd the precursor's own O, N or Si differently, so either result may be false. As the precursor lands, a ligand already lets go of much of its hold on the metal, so its binding includes that, and its first barriers aren't those of the whole molecule. Whether a search finds such a form is partly chance, and can make similar precursors' binding differ by over 2 eV. The precursor's carbon has no sink in the model's main runs, so any that stays shuts the face, and limits the growth by assumption. A lack of deposition by the precursor alone, or a window's upper end, is therefore no sign that it's stable. Only bare C atoms and chains become graphite, so any other fragments can jam the face, and delay that by over 100 K.", "rev-vdW-DF2": 323.0, "r²SCAN+rVV10": 323.0, "optB88-vdW": 323.0}, {"member": "NiSi₂(111)", "note": "None up to 923 K in RPBE. Any metal from the precursor by itself grows at this compound face's rates, though it would soon cover the face, so such growth may be false. As the precursor lands, a ligand already lets go of much of its hold on the metal, so its binding includes that, and its first barriers aren't those of the whole molecule. Whether a search finds such a form is partly chance, and can make similar precursors' binding differ by over 2 eV. The precursor's carbon has no sink in the model's main runs, so any that stays shuts the face, and limits the growth by assumption. A lack of deposition by the precursor alone, or a window's upper end, is therefore no sign that it's stable. Only bare C atoms and chains become graphite, so any other fragments can jam the face, and delay that by over 100 K."}, {"member": "δ-Ni₂Si(100)", "note": "None up to 923 K in RPBE. Perhaps lower in rev-vdW-DF2, r²SCAN+rVV10 and optB88-vdW. Any metal from the precursor by itself grows at this compound face's rates, though it would soon cover the face, so such growth may be false. The precursor's carbon has no sink in the model's main runs, so any that stays shuts the face, and limits the growth by assumption. A lack of deposition by the precursor alone, or a window's upper end, is therefore no sign that it's stable. In the other limit, if its carbon can also become graphite with no barrier, which may be too easy, the precursor alone first goes on depositing at 200 °C in rev-vdW-DF2. Only bare C atoms and chains become graphite, so any other fragments can jam the face, and delay that by over 100 K.", "rev-vdW-DF2": 323.0, "r²SCAN+rVV10": 323.0, "optB88-vdW": 323.0}]}, {"quantity": "the lowest temperature at which the precursor by itself goes on depositing if its carbon can also become graphite with no barrier, in K", "methods_and_checks": ["Our own mean-field simulations of thermal ALD on one face of the film, every 25 °C from 50 to 650 °C, with rate constants from plane-wave DFT: rev-vdW-DF2's structures and vibrations, and each functional's single points. Doses are 10 Pa of the precursor for 2 s and 100 Pa of each co-reactant for 10 s. optB88-vdW is close kin to rev-vdW-DF2, and RPBE has no dispersion, which can give a molecule a false barrier to landing. The model has only the film's own surface and buries free carbon only where a quantity says so, so it can miss the decomposition that ends a real window. It assumes that by-products never return, so that an uphill cycle can run, that a dose of Si or B limits itself, and that just one layer of a compound film can react in a cycle, and mixes freely. It also assumes that H and a co-reactant's own species don't crowd the precursor's, though in DFT's layers they do. Many windows rest on that, so a note gives rev-vdW-DF2's value with shared crowding where it differs. Each cycle has its own list of steps, whose choice can change a carbon-bearing precursor's growth hundreds of times, and decide whether there is any. A full layer can jam, since a step's products need their whole size in it, which can give a false lack of growth. Growth can be very sensitive to those sizes: making one residue 7% smaller cut one cycle's a hundredfold, and giving fragments that differ only in H their own sizes, in place of one, moved some onsets by over 200 K, in several functionals alike. Growth counts as the film's where it's near its composition, the precursor doesn't go on depositing with its residues, and no one foreign solid stays favoured, with over one atom a nm² of its foreign elements on the face, through all the doses (in unlimited growth, the precursor's) of the last cycle, or of most of the last ones where they swing. One usually is after some dose, so a real film may be impure. Growth doesn't count as self-limited where a longer dose of the precursor, or of a co-reactant with Al or Zn, was found to raise the deposit steeply, to several layers. All four functionals put every checked deposition from a halide, a carbonyl or RuO4 too far uphill, by about half of its enthalpy's mean size, so a lack of growth, or etching, may be false even where they agree. This model missed our pass mark against published processes (70% of each outcome right, and temperatures within 50 K, better than guessing their median and 75% in order). So did an earlier version, whose cases guided its changes. It ran at its own doses, on flat faces, and is fitted to no case, but wasn't built blind to any. Growth counted, self-limited or not, at any temperature that the paper tried, unless one foreign solid stayed favoured. The figures are rev-vdW-DF2's. Its new cases are too few for a pass. Of 6 processes that grew the metal, it grew it in 3, but all of those are just old cases with one more dose. In 6 that grew an oxide or a nitride, it grew no metal, but nothing else either. For 7 precursors, its temperatures of decomposition were a mean 219 K from the published ones (42% of the absolute temperature; +162 K with its sign), or 120 K (23%; +40 K) if their carbon can become graphite, against 85 K for guessing their median. Many of the published ones are only upper bounds, and one is disputed. On the old cases, which are no test of the changes, it grew the metal in 19 of the 24 that did (RPBE in 4, and rev-vdW-DF2 in 2 if every adsorbate crowds every other), and wrongly in 3 of the 11 that didn't. It was off by 78 K (16%; +58 K) in 18 lowest reported temperatures of growth, against 47 K for guessing, and by 267 K (50%; +255 K) in 8 of decomposition, or 126 K (24%; +37 K) with graphite, against 86 K. Temperatures outside 50 to 650 °C count as those ends, and without graphite 9 of the 15 precursors didn't decompose below 650 °C. Most of the processes that grew the metal burn the ligands of Ru, Rh or Ir, and none confirms the model's growth from a chloride, or of a silicide or an aluminide. The model also missed our pass mark on published processes for Co, Cu, Ni, Pt, W and four nitrides, with no silicide or aluminide among them. They were listed beforehand, but the model was then changed after runs on closely related cycles, and a few weren't calculated. In rev-vdW-DF2 it grew the metal in 13 of 15 that did (7 if every adsorbate crowds every other, and 4 in RPBE), though two of those were only a Cu precursor's own decomposition. The count stayed at 13 until more of nitrogen's steps were added, which made it 14, but that came after these results had been seen, so the gain is no test. It grew the metal in just 2 of 12 more that had been set aside as poorer tests. It grew a conducting nitride in 2 of 10 that did, and only from 450 °C. Of 28 that gave an oxide, another nitride or nothing, it wrongly grew the conductor in 11 (4 with that crowding), and nothing in 14. With O₂ or O₃ as the only co-reactant, all 12 processes of Co, Cu, Ni and W really gave oxides, but it gave the metal in 7. It was off by a mean 122 K (23% of the absolute temperature; +89 K with its sign) in 11 lowest reported temperatures of growth, most of all on the nitrides, against 79 K for guessing their median. In 11 temperatures of decomposition, many only bounds and none on Cu or Ni, it was off by 264 K (51%; +264 K), or 135 K (26%; +84 K) with graphite, against 66 K. Those figures count as 650 °C the 2 that didn't grow below that, and the 7 that didn't decompose (1 with graphite)."], "members": [{"member": "NiSi(010)", "note": "No temperature can be given in rev-vdW-DF2, r²SCAN+rVV10, optB88-vdW and RPBE. Any metal from the precursor by itself grows at this compound face's rates, though it would soon cover the face, so such growth may be false. As the precursor lands, a ligand already lets go of much of its hold on the metal, so its binding includes that, and its first barriers aren't those of the whole molecule. Whether a search finds such a form is partly chance, and can make similar precursors' binding differ by over 2 eV. The precursor's carbon has no sink in the model's main runs, so any that stays shuts the face, and limits the growth by assumption. A lack of deposition by the precursor alone, or a window's upper end, is therefore no sign that it's stable. In the other limit, if its carbon can also become graphite with no barrier, which may be too easy, the precursor alone still stops up to 650 °C in rev-vdW-DF2. Other residues, or fragments that don't reach bare C, can still shut the face, so that is no sign of stability either. Near or below the simulated amounts of N*, DFT's layers rebuild the face or react, so their saturation is unsure, and a real face may go on reacting."}, {"member": "NiSi(111)", "note": "No temperature can be given in RPBE. Any metal from the precursor by itself grows at this compound face's rates, though it would soon cover the face, so such growth may be false. At 550 to 600 °C in optB88-vdW the deposit rises in step with the precursor's dose, though the precursor alone deposits almost nothing. That run has only the shared steps, and may crowd the precursor's own O, N or Si differently, so either result may be false. As the precursor lands, a ligand already lets go of much of its hold on the metal, so its binding includes that, and its first barriers aren't those of the whole molecule. Whether a search finds such a form is partly chance, and can make similar precursors' binding differ by over 2 eV. The precursor's carbon has no sink in the model's main runs, so any that stays shuts the face, and limits the growth by assumption. A lack of deposition by the precursor alone, or a window's upper end, is therefore no sign that it's stable. Only bare C atoms and chains become graphite, so any other fragments can jam the face, and delay that by over 100 K.", "r²SCAN+rVV10": 698.0, "optB88-vdW": 673.0}, {"member": "NiSi₂(111)", "note": "No temperature can be given in RPBE. With shared crowding, none. Any metal from the precursor by itself grows at this compound face's rates, though it would soon cover the face, so such growth may be false. As the precursor lands, a ligand already lets go of much of its hold on the metal, so its binding includes that, and its first barriers aren't those of the whole molecule. Whether a search finds such a form is partly chance, and can make similar precursors' binding differ by over 2 eV. The precursor's carbon has no sink in the model's main runs, so any that stays shuts the face, and limits the growth by assumption. A lack of deposition by the precursor alone, or a window's upper end, is therefore no sign that it's stable. Only bare C atoms and chains become graphite, so any other fragments can jam the face, and delay that by over 100 K.", "r²SCAN+rVV10": 673.0}, {"member": "δ-Ni₂Si(100)", "note": "No temperature can be given in RPBE. Perhaps lower in optB88-vdW. With shared crowding, 323 K. Any metal from the precursor by itself grows at this compound face's rates, though it would soon cover the face, so such growth may be false. The precursor's carbon has no sink in the model's main runs, so any that stays shuts the face, and limits the growth by assumption. A lack of deposition by the precursor alone, or a window's upper end, is therefore no sign that it's stable. In the other limit, if its carbon can also become graphite with no barrier, which may be too easy, the precursor alone first goes on depositing at 200 °C in rev-vdW-DF2. Only bare C atoms and chains become graphite, so any other fragments can jam the face, and delay that by over 100 K.", "rev-vdW-DF2": 473.0, "r²SCAN+rVV10": 548.0, "optB88-vdW": 323.0}]}, {"quantity": "the width of the film's window of self-limited growth up to 400 °C, in K (25 for each temperature in it)", "methods_and_checks": ["Our own mean-field simulations of thermal ALD on one face of the film, every 25 °C from 50 to 650 °C, with rate constants from plane-wave DFT: rev-vdW-DF2's structures and vibrations, and each functional's single points. Doses are 10 Pa of the precursor for 2 s and 100 Pa of each co-reactant for 10 s. optB88-vdW is close kin to rev-vdW-DF2, and RPBE has no dispersion, which can give a molecule a false barrier to landing. The model has only the film's own surface and buries free carbon only where a quantity says so, so it can miss the decomposition that ends a real window. It assumes that by-products never return, so that an uphill cycle can run, that a dose of Si or B limits itself, and that just one layer of a compound film can react in a cycle, and mixes freely. It also assumes that H and a co-reactant's own species don't crowd the precursor's, though in DFT's layers they do. Many windows rest on that, so a note gives rev-vdW-DF2's value with shared crowding where it differs. Each cycle has its own list of steps, whose choice can change a carbon-bearing precursor's growth hundreds of times, and decide whether there is any. A full layer can jam, since a step's products need their whole size in it, which can give a false lack of growth. Growth can be very sensitive to those sizes: making one residue 7% smaller cut one cycle's a hundredfold, and giving fragments that differ only in H their own sizes, in place of one, moved some onsets by over 200 K, in several functionals alike. Growth counts as the film's where it's near its composition, the precursor doesn't go on depositing with its residues, and no one foreign solid stays favoured, with over one atom a nm² of its foreign elements on the face, through all the doses (in unlimited growth, the precursor's) of the last cycle, or of most of the last ones where they swing. One usually is after some dose, so a real film may be impure. Growth doesn't count as self-limited where a longer dose of the precursor, or of a co-reactant with Al or Zn, was found to raise the deposit steeply, to several layers. All four functionals put every checked deposition from a halide, a carbonyl or RuO4 too far uphill, by about half of its enthalpy's mean size, so a lack of growth, or etching, may be false even where they agree. This model missed our pass mark against published processes (70% of each outcome right, and temperatures within 50 K, better than guessing their median and 75% in order). So did an earlier version, whose cases guided its changes. It ran at its own doses, on flat faces, and is fitted to no case, but wasn't built blind to any. Growth counted, self-limited or not, at any temperature that the paper tried, unless one foreign solid stayed favoured. The figures are rev-vdW-DF2's. Its new cases are too few for a pass. Of 6 processes that grew the metal, it grew it in 3, but all of those are just old cases with one more dose. In 6 that grew an oxide or a nitride, it grew no metal, but nothing else either. For 7 precursors, its temperatures of decomposition were a mean 219 K from the published ones (42% of the absolute temperature; +162 K with its sign), or 120 K (23%; +40 K) if their carbon can become graphite, against 85 K for guessing their median. Many of the published ones are only upper bounds, and one is disputed. On the old cases, which are no test of the changes, it grew the metal in 19 of the 24 that did (RPBE in 4, and rev-vdW-DF2 in 2 if every adsorbate crowds every other), and wrongly in 3 of the 11 that didn't. It was off by 78 K (16%; +58 K) in 18 lowest reported temperatures of growth, against 47 K for guessing, and by 267 K (50%; +255 K) in 8 of decomposition, or 126 K (24%; +37 K) with graphite, against 86 K. Temperatures outside 50 to 650 °C count as those ends, and without graphite 9 of the 15 precursors didn't decompose below 650 °C. Most of the processes that grew the metal burn the ligands of Ru, Rh or Ir, and none confirms the model's growth from a chloride, or of a silicide or an aluminide. The model also missed our pass mark on published processes for Co, Cu, Ni, Pt, W and four nitrides, with no silicide or aluminide among them. They were listed beforehand, but the model was then changed after runs on closely related cycles, and a few weren't calculated. In rev-vdW-DF2 it grew the metal in 13 of 15 that did (7 if every adsorbate crowds every other, and 4 in RPBE), though two of those were only a Cu precursor's own decomposition. The count stayed at 13 until more of nitrogen's steps were added, which made it 14, but that came after these results had been seen, so the gain is no test. It grew the metal in just 2 of 12 more that had been set aside as poorer tests. It grew a conducting nitride in 2 of 10 that did, and only from 450 °C. Of 28 that gave an oxide, another nitride or nothing, it wrongly grew the conductor in 11 (4 with that crowding), and nothing in 14. With O₂ or O₃ as the only co-reactant, all 12 processes of Co, Cu, Ni and W really gave oxides, but it gave the metal in 7. It was off by a mean 122 K (23% of the absolute temperature; +89 K with its sign) in 11 lowest reported temperatures of growth, most of all on the nitrides, against 79 K for guessing their median. In 11 temperatures of decomposition, many only bounds and none on Cu or Ni, it was off by 264 K (51%; +264 K), or 135 K (26%; +84 K) with graphite, against 66 K. Those figures count as 650 °C the 2 that didn't grow below that, and the 7 that didn't decompose (1 with graphite)."], "members": [{"member": "NiSi(010)", "note": "Any metal from the precursor by itself grows at this compound face's rates, though it would soon cover the face, so such growth may be false. As the precursor lands, a ligand already lets go of much of its hold on the metal, so its binding includes that, and its first barriers aren't those of the whole molecule. Whether a search finds such a form is partly chance, and can make similar precursors' binding differ by over 2 eV. The precursor's carbon has no sink in the model's main runs, so any that stays shuts the face, and limits the growth by assumption. A lack of deposition by the precursor alone, or a window's upper end, is therefore no sign that it's stable. In the other limit, if its carbon can also become graphite with no barrier, which may be too easy, the precursor alone still stops up to 650 °C in rev-vdW-DF2. Other residues, or fragments that don't reach bare C, can still shut the face, so that is no sign of stability either. Near or below the simulated amounts of N*, DFT's layers rebuild the face or react, so their saturation is unsure, and a real face may go on reacting.", "rev-vdW-DF2": 0.0, "r²SCAN+rVV10": 0.0, "RPBE": 0.0}, {"member": "NiSi(111)", "note": "Any metal from the precursor by itself grows at this compound face's rates, though it would soon cover the face, so such growth may be false. At 550 to 600 °C in optB88-vdW the deposit rises in step with the precursor's dose, though the precursor alone deposits almost nothing. That run has only the shared steps, and may crowd the precursor's own O, N or Si differently, so either result may be false. As the precursor lands, a ligand already lets go of much of its hold on the metal, so its binding includes that, and its first barriers aren't those of the whole molecule. Whether a search finds such a form is partly chance, and can make similar precursors' binding differ by over 2 eV. The precursor's carbon has no sink in the model's main runs, so any that stays shuts the face, and limits the growth by assumption. A lack of deposition by the precursor alone, or a window's upper end, is therefore no sign that it's stable. Only bare C atoms and chains become graphite, so any other fragments can jam the face, and delay that by over 100 K. Growth counts as self-limited at 525 °C in optB88-vdW, though it's unlimited at a lower temperature. Only thresholds tell the two apart, so it may still rise in step with the dose.", "rev-vdW-DF2": 0.0, "r²SCAN+rVV10": 0.0, "RPBE": 0.0}, {"member": "NiSi₂(111)", "note": "Any metal from the precursor by itself grows at this compound face's rates, though it would soon cover the face, so such growth may be false. As the precursor lands, a ligand already lets go of much of its hold on the metal, so its binding includes that, and its first barriers aren't those of the whole molecule. Whether a search finds such a form is partly chance, and can make similar precursors' binding differ by over 2 eV. The precursor's carbon has no sink in the model's main runs, so any that stays shuts the face, and limits the growth by assumption. A lack of deposition by the precursor alone, or a window's upper end, is therefore no sign that it's stable. Only bare C atoms and chains become graphite, so any other fragments can jam the face, and delay that by over 100 K. ", "rev-vdW-DF2": 0.0, "r²SCAN+rVV10": 0.0, "RPBE": 0.0}, {"member": "δ-Ni₂Si(100)", "note": "Any metal from the precursor by itself grows at this compound face's rates, though it would soon cover the face, so such growth may be false. The precursor's carbon has no sink in the model's main runs, so any that stays shuts the face, and limits the growth by assumption. A lack of deposition by the precursor alone, or a window's upper end, is therefore no sign that it's stable. In the other limit, if its carbon can also become graphite with no barrier, which may be too easy, the precursor alone first goes on depositing at 200 °C in rev-vdW-DF2. Only bare C atoms and chains become graphite, so any other fragments can jam the face, and delay that by over 100 K. Growth counts as self-limited at 175 to 200 °C in optB88-vdW, though it's unlimited at a lower temperature. Only thresholds tell the two apart, so it may still rise in step with the dose. At 100, 150 to 200 and 300 °C in optB88-vdW the cycles don't settle, but swing, and their mean is given. Such swings need the model's uniform layer, and may not be real. In rev-vdW-DF2 at 175 to 300 °C a dose converts or removes nearly all of the main solid in the one layer within reach, so with a deeper reach it might go on. Near or below the simulated amounts of Si* and SiCl*, DFT's layers rebuild the face or react, so their saturation is unsure, and a real face may go on reacting.", "rev-vdW-DF2": 0.0, "r²SCAN+rVV10": 0.0, "RPBE": 0.0}]}]}